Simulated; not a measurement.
{"property": "how strain changes a point defect's energies", "host": "diamond", "formula": "C", "defect": "Si on a site of C paired with an interstitial C", "symbol": "Si_C–C_i", "method": "Plane-wave PAW DFT, in a supercell of 256 sites with one k-point away from Γ, Gaussian smearing of 0.01 eV and no symmetry, at 0 K and without vibrations, dispersion or spin–orbit coupling. Each charge starts from its own lowest site, structure and spin, which a search of many sites, rebonded shapes and random moves had found in r²SCAN and HSE06, without strain and with an older build. At the charges -2 and -1 the start is instead a lower state that another HSE06 run had found. Other low shapes or spins were tried again here, and any that came lower was taken. HSE06 relaxed the atoms to 0.005 eV/Å without strain, and to 0.01 at each strain of the series. DD-r²SCAN and r²SCAN each moved the atoms again, without strain. Each method has its own lattice and elastic constants, and its cutoff's middle is 390 eV in HSE06, 450 eV in DD-r²SCAN and 450 eV in r²SCAN. DD-r²SCAN is a dielectric-dependent global hybrid on r²SCAN, whose 17.3% of exact exchange is the inverse of r²SCAN's optical permittivity. G₀W₀ gives only the slope of the host's gap, on r²SCAN's orbitals and lattice and among 6×6×6 k-points. Each relaxed cell was searched for lower electronic states, with an open shell's net spin held. A strained one starts from the unstrained structure and magnetic order, so another form may come lower under strain. Dipoles come from the stress less the perfect supercell's, averaged over the defect's own symmetry. Charged formation energies have Kumagai and Oba's correction, with r²SCAN's static permittivity and its slope in the strain. Their dipoles take the band edge's own slope, in place of the program's estimated offset.", "known_error": "Against measurements, and as a share of their mean size, HSE06 missed the volumes of 12 dopants in Si, Ge, GaAs and diamond by 20% on average, the pressure shifts of 16 levels in Si, Ge, GaAs and InP by 19%, and the traceless dipoles of 6 defects in Si and diamond by 26%, with every clear sign right. Most of those levels' shifts are largely the band's own. No other host was checked, and so no oxide or nitride.", "definitions": "Strain and stress are positive in tension. The conventional cell's a lies along x and its b in the plane of x and y, and tensors are listed as xx, yy, zz, yz, xz and xy. The elastic dipole is minus the formation energy's slope in the strain, with the atoms' chemical potentials fixed. The relaxation volume is that energy's slope in the pressure, where 1 Å³ is 6.24 meV/GPa. It's the crystal's change of volume at a fixed number of sites. An atom's listed neighbours are only its nearest, and may leave out bonds that are over about a tenth longer. A charged defect's values depend on where its electrons go, and have the Fermi level tied to the valence band's top unless they name the conduction band. Where a strain splits either edge, dipoles and slopes take its mean, while the series takes the highest valence state and the lowest conduction one. Under biaxial strain the crystal is a film on the named plane with a free face, and under uniaxial stress a bar along the named direction with free sides, both by linear elasticity. Slopes are for the printed orientation under each equivalent plane or direction. The series takes at each sign the one that lowers the energy most, as if the defect could turn. Each charge is oriented and turned by itself, so the difference of two charges' printed slopes needn't be a level's.", "notes": [], "host_crystal": {"space_group": "Fd-3m", "a_b_c_Å": {"HSE06": [3.545, 3.545, 3.545], "DD-r²SCAN": [3.546, 3.546, 3.546], "r²SCAN": [3.56, 3.56, 3.56]}, "volume_per_atom_Å3": {"HSE06": 5.57, "DD-r²SCAN": 5.57, "r²SCAN": 5.64}, "bulk_modulus_GPa": {"HSE06": 471, "DD-r²SCAN": 471, "r²SCAN": 451}, "elastic_constants_in_HSE06_GPa": {"C11": 1138, "C12": 137, "C44": 609}, "band_gap_eV": {"HSE06": 5.33, "DD-r²SCAN": 5.62, "r²SCAN": 4.36}, "gap_under_pressure_meV_per_GPa": {"HSE06": 5.3, "DD-r²SCAN": 5.4, "r²SCAN": 5.1, "G₀W₀": 6.2}, "dipole_to_add_per_unit_charge_for_the_conduction_band_in_HSE06_eV": [2.5, 2.5, 2.5, 0.0, 0.0, 0.0]}, "states": [{"charge": 1, "net_spin_μB": 1, "structure_in_HSE06": {"point_group_within_0.04_Å": "m", "in_words": "One Si has 4 C at 1.73 to 1.78 Å, and lies on a site of C, which in the perfect crystal has 4 neighbours at a mean 1.53 Å. One C has 3 C at 1.30 to 1.39 Å, and lies 0.66 Å from a site of C, which in the perfect crystal has 4 neighbours at a mean 1.53 Å. One C has 3 C at 1.30 to 1.43 Å, and lies 0.64 Å from a site of C, which in the perfect crystal has 4 neighbours at a mean 1.53 Å. The host's other largest moves are C by 0.38 Å. The largest moments, in μB, are 0.42 on C.", "nearest_atoms_Å": ["C 0.66 0.66 0.64", "C 0.46 0.46 -0.62", "Si -1.12 -1.12 -0.02", "C 1.57 1.57 1.07", "C -0.23 -0.23 1.24", "C 1.52 -0.38 -1.09", "C -0.38 1.52 -1.09", "C -0.17 -2.17 -1.02", "C -2.17 -0.17 -1.02", "C -2.15 -2.15 0.97"]}, "Bader_charges_and_volumes_in_HSE06": "Si +2.99 e and 3.1 Å³; C -0.15 e and 5.4 Å³; C -0.10 e and 5.5 Å³", "elastic_dipole_eV": {"HSE06": [42.4, 42.4, 81.9, 3.5, 3.5, -4.8], "DD-r²SCAN": [42.6, 42.6, 83.4, 3.3, 3.3, -4.8], "r²SCAN": [41.4, 41.4, 81.8, 3.4, 3.4, -4.8]}, "relaxation_volume_Å3": {"HSE06": 18.9, "DD-r²SCAN": 19.1, "r²SCAN": 19.5}, "relaxation_volume_with_the_Fermi_level_at_the_conduction_band_Å3": {"HSE06": 19.8, "DD-r²SCAN": 20.0, "r²SCAN": 20.3}, "slopes_of_the_formation_energy": {"meV_per_%_of_biaxial_strain": {"(0 0 1)": {"HSE06": -652, "DD-r²SCAN": -667, "r²SCAN": -652}, "(0 1 0), (1 0 0)": {"HSE06": -1141, "DD-r²SCAN": -1166, "r²SCAN": -1143}}, "meV_per_%_of_strain_under_uniaxial_stress": {"[1 1 0]": {"HSE06": -274, "DD-r²SCAN": -282, "r²SCAN": -274}, "[1 -1 0]": {"HSE06": -371, "DD-r²SCAN": -379, "r²SCAN": -370}, "[1 0 -1], [0 1 -1]": {"HSE06": -529, "DD-r²SCAN": -543, "r²SCAN": -529}, "[0 1 1], [1 0 1]": {"HSE06": -600, "DD-r²SCAN": -611, "r²SCAN": -598}}}}, {"charge": 0, "net_spin_μB": 0, "structure_in_HSE06": {"point_group_within_0.04_Å": "m", "in_words": "One Si has 4 C at 1.74 to 1.77 Å, and lies on a site of C, which in the perfect crystal has 4 neighbours at a mean 1.53 Å. One C has 3 C at 1.30 to 1.39 Å, and lies 0.68 Å from a site of C, which in the perfect crystal has 4 neighbours at a mean 1.53 Å. One C has 3 C at 1.30 to 1.42 Å, and lies 0.64 Å from a site of C, which in the perfect crystal has 4 neighbours at a mean 1.53 Å. The host's other largest moves are C by 0.39 Å. The largest moments, in μB, are -0.42 on C and 0.36 on C.", "nearest_atoms_Å": ["C 0.64 0.64 0.65", "C 0.47 0.47 -0.63", "Si -1.11 -1.11 -0.02", "C 1.56 1.56 1.09", "C -0.25 -0.25 1.25", "C 1.50 -0.38 -1.12", "C -0.38 1.50 -1.12", "C -0.18 -2.18 -1.03", "C -2.18 -0.18 -1.03", "C -2.15 -2.15 0.96"]}, "Bader_charges_and_volumes_in_HSE06": "Si +2.98 e and 3.1 Å³; C -0.07 e and 5.3 Å³; C -0.18 e and 5.6 Å³", "elastic_dipole_eV": {"HSE06": [40.6, 40.6, 86.8, 4.9, 4.9, -2.2], "DD-r²SCAN": [40.7, 40.7, 88.4, 4.7, 4.7, -2.2], "r²SCAN": [39.5, 39.5, 86.4, 4.7, 4.7, -2.2]}, "relaxation_volume_Å3": {"HSE06": 19.1, "DD-r²SCAN": 19.2, "r²SCAN": 19.6}, "slopes_of_the_formation_energy": {"meV_per_%_of_biaxial_strain": {"(0 0 1)": {"HSE06": -603, "DD-r²SCAN": -618, "r²SCAN": -604}, "(0 1 0), (1 0 0)": {"HSE06": -1176, "DD-r²SCAN": -1200, "r²SCAN": -1174}}, "meV_per_%_of_strain_under_uniaxial_stress": {"[1 1 0]": {"HSE06": -276, "DD-r²SCAN": -284, "r²SCAN": -276}, "[1 -1 0]": {"HSE06": -320, "DD-r²SCAN": -327, "r²SCAN": -321}, "[1 0 -1], [0 1 -1]": {"HSE06": -533, "DD-r²SCAN": -547, "r²SCAN": -532}, "[0 1 1], [1 0 1]": {"HSE06": -631, "DD-r²SCAN": -641, "r²SCAN": -626}}}}, {"charge": -1, "net_spin_μB": 1, "structure_in_HSE06": {"point_group_within_0.04_Å": "m", "in_words": "One Si has 5 C at 1.75 to 1.96 Å, and lies 0.30 Å from a site of C, which in the perfect crystal has 4 neighbours at a mean 1.53 Å. One C has 3 C at 1.33 to 1.40 Å, and lies 0.68 Å from a site of C, which in the perfect crystal has 4 neighbours at a mean 1.53 Å. One C has 3 C at 1.33 to 1.44 Å, and lies 0.69 Å from a site of C, which in the perfect crystal has 4 neighbours at a mean 1.53 Å. The host's other largest moves are C by 0.49 Å. The largest moments, in μB, are 0.47 on C.", "nearest_atoms_Å": ["C 0.62 0.62 0.66", "C 0.35 0.35 -0.61", "Si -0.97 -0.97 -0.05", "C 1.55 1.55 1.08", "C -0.24 -0.24 1.35", "C 1.50 -0.36 -1.11", "C -0.36 1.50 -1.11", "C -0.17 -2.18 -1.04", "C -2.18 -0.17 -1.04", "C -2.10 -2.10 0.93"]}, "Bader_charges_and_volumes_in_HSE06": "Si +3.03 e and 2.9 Å³; C -0.13 e and 5.4 Å³; C -0.43 e and 5.8 Å³", "elastic_dipole_eV": {"HSE06": [37.3, 37.3, 89.9, 6.8, 6.8, -5.7], "DD-r²SCAN": [37.2, 37.2, 91.6, 7.0, 7.0, -5.9], "r²SCAN": [36.2, 36.2, 89.6, 6.8, 6.8, -5.8]}, "relaxation_volume_Å3": {"HSE06": 18.7, "DD-r²SCAN": 18.8, "r²SCAN": 19.2}, "relaxation_volume_with_the_Fermi_level_at_the_conduction_band_Å3": {"HSE06": 17.8, "DD-r²SCAN": 18.0, "r²SCAN": 18.4}, "slopes_of_the_formation_energy": {"meV_per_%_of_biaxial_strain": {"(0 0 1)": {"HSE06": -530, "DD-r²SCAN": -541, "r²SCAN": -530}, "(0 1 0), (1 0 0)": {"HSE06": -1182, "DD-r²SCAN": -1206, "r²SCAN": -1180}}, "meV_per_%_of_strain_under_uniaxial_stress": {"[1 1 0]": {"HSE06": -205, "DD-r²SCAN": -208, "r²SCAN": -203}, "[1 -1 0]": {"HSE06": -320, "DD-r²SCAN": -328, "r²SCAN": -321}, "[1 0 -1], [0 1 -1]": {"HSE06": -516, "DD-r²SCAN": -526, "r²SCAN": -514}, "[0 1 1], [1 0 1]": {"HSE06": -654, "DD-r²SCAN": -667, "r²SCAN": -651}}}}, {"charge": -2, "net_spin_μB": 0, "structure_in_HSE06": {"point_group_within_0.04_Å": "m", "in_words": "One Si has 5 C at 1.85 to 1.88 Å and 1 C at 2.19 Å, and lies 0.43 Å from a site of C, which in the perfect crystal has 4 neighbours at a mean 1.53 Å. One C has 3 C at 1.33 to 1.49 Å and 1 Si at 1.88 Å, and lies 0.53 Å from a site of C, which in the perfect crystal has 4 neighbours at a mean 1.53 Å. One C lies between the sites, with 3 C at 1.28 to 1.37 Å. A site of C, which in the perfect crystal has 4 neighbours at a mean 1.53 Å, is empty, with 1 Si at 1.11 Å and 3 C at 1.53 to 1.60 Å from its middle. In all, the count of empty sites is 1, and that of guests and atoms off their own sites 5. The host's other largest moves are C by 0.34 Å, C by 0.34 Å and C by 0.32 Å.", "nearest_atoms_Å": ["C -0.71 -0.12 -1.17", "C -0.92 -0.70 0.01", "Si 0.56 1.13 -0.56", "C -0.01 -0.70 0.92", "C 1.17 -0.12 0.71", "C -2.02 -1.47 0.31", "C -0.31 -1.47 2.02", "C -1.85 0.56 -1.79", "C 0.00 -1.25 -1.83", "C -0.96 1.50 0.96", "C -0.18 2.34 -1.75", "C 1.75 2.34 0.18", "C 1.78 0.42 -1.78", "C -1.14 -2.38 1.14"]}, "Bader_charges_and_volumes_in_HSE06": "Si +2.99 e and 3.0 Å³; C -0.49 e and 6.1 Å³; C -0.03 e and 4.9 Å³", "elastic_dipole_eV": {"HSE06": [60.8, 57.2, 60.8, -11.1, -23.3, 11.1], "DD-r²SCAN": [61.3, 57.7, 61.3, -11.1, -24.0, 11.1], "r²SCAN": [59.9, 56.0, 59.9, -10.8, -23.6, 10.8]}, "relaxation_volume_Å3": {"HSE06": 20.3, "DD-r²SCAN": 20.5, "r²SCAN": 20.8}, "relaxation_volume_with_the_Fermi_level_at_the_conduction_band_Å3": {"HSE06": 18.6, "DD-r²SCAN": 18.7, "r²SCAN": 19.2}, "slopes_of_the_formation_energy": {"meV_per_%_of_biaxial_strain": {"(0 0 1), (1 0 0)": {"HSE06": -1033, "DD-r²SCAN": -1055, "r²SCAN": -1030}, "(0 1 0)": {"HSE06": -1078, "DD-r²SCAN": -1099, "r²SCAN": -1077}}, "meV_per_%_of_strain_under_uniaxial_stress": {"[1 1 0], [0 1 -1]": {"HSE06": -624, "DD-r²SCAN": -634, "r²SCAN": -618}, "[1 -1 0], [0 1 1]": {"HSE06": -399, "DD-r²SCAN": -410, "r²SCAN": -399}, "[1 0 -1]": {"HSE06": -769, "DD-r²SCAN": -786, "r²SCAN": -771}, "[1 0 1]": {"HSE06": -298, "DD-r²SCAN": -301, "r²SCAN": -292}}}}], "levels": [{"transition": "(+1/0)", "above_the_valence_band_eV": {"HSE06": 0.92, "DD-r²SCAN": 0.92, "r²SCAN": 0.42}, "growth_of_its_distance_from_the_valence_band_meV_per_GPa": {"HSE06": 1, "DD-r²SCAN": 1, "r²SCAN": 1}, "growth_of_its_distance_from_the_conduction_band_meV_per_GPa": {"HSE06": 5, "DD-r²SCAN": 5, "r²SCAN": 5}}, {"transition": "(0/-1)", "above_the_valence_band_eV": {"HSE06": 2.48, "DD-r²SCAN": 2.69, "r²SCAN": 2.05}, "growth_of_its_distance_from_the_valence_band_meV_per_GPa": {"HSE06": -2, "DD-r²SCAN": -3, "r²SCAN": -3}, "growth_of_its_distance_from_the_conduction_band_meV_per_GPa": {"HSE06": 8, "DD-r²SCAN": 8, "r²SCAN": 8}}, {"transition": "(-1/-2)", "above_the_valence_band_eV": {"HSE06": 4.27, "DD-r²SCAN": 4.48, "r²SCAN": 3.72}, "growth_of_its_distance_from_the_valence_band_meV_per_GPa": {"HSE06": 10, "DD-r²SCAN": 10, "r²SCAN": 10}, "growth_of_its_distance_from_the_conduction_band_meV_per_GPa": {"HSE06": -5, "DD-r²SCAN": -5, "r²SCAN": -5}}], "agreement_of_the_methods": "Each of the defect's volumes and slopes has 3 methods. Of the 35 that aren't close to zero, they agree on every sign, and their range is a median 2% of the largest size. They agree on the order of the charges' volumes.", "series_in_HSE06": {"hydrostatic_pressure": {"volume_change_%": [-1.5, 0.0, 1.5], "pressure_GPa": [7.27, 0.0, -6.85], "band_gap_eV": [5.365, 5.327, 5.29], "charge_+1": {"change_in_formation_energy_meV": [844, 0, -823], "the_same_at_the_conduction_band_meV": [882, 0, -860], "mean_distance_from_Si_to_its_4_nearest_C_Å": [1.743, 1.751, 1.759], "mean_distance_from_C_to_its_3_nearest_C_Å": [1.363, 1.368, 1.373]}, "charge_0": {"change_in_formation_energy_meV": [850, 0, -829], "mean_distance_from_Si_to_its_4_nearest_C_Å": [1.743, 1.751, 1.759], "mean_distance_from_C_to_its_3_nearest_C_Å": [1.365, 1.37, 1.375]}, "charge_-1": {"change_in_formation_energy_meV": [833, 0, -814], "mean_distance_from_Si_to_its_5_nearest_C_Å": [1.806, 1.815, 1.824], "mean_distance_from_C_to_its_3_nearest_C_Å": [1.381, 1.386, 1.392]}, "charge_-2": {"change_in_formation_energy_meV": [905, 0, -886], "mean_distance_from_Si_to_its_5_nearest_C_Å": [1.857, 1.866, 1.875], "mean_distance_from_C_to_its_3_nearest_C_Å": [1.373, 1.379, 1.385]}, "(+1/0)_above_the_valence_band_eV": [0.928, 0.922, 0.915], "(0/-1)_above_the_valence_band_eV": [2.461, 2.478, 2.494], "(-1/-2)_above_the_valence_band_eV": [4.338, 4.266, 4.194]}, "biaxial_strain_on_(0 0 1)_unless_another_is_named": {"strain_%": [-2.0, -1.0, 0.0, 1.0, 2.0], "stress_GPa": [-26.75, -12.89, 0.0, 11.97, 23.08], "volume_change_per_unit_strain": 1.76, "band_gap_eV": [5.068, 5.2, 5.327, 4.951, 4.59], "rise_of_the_valence_top_beyond_its_mean_slope_meV": [146, 69, 0, 130, 254], "what_spin–orbit_coupling_would_add_to_that_rise_meV": [0, 0, 0, -5, -5], "charge_+1": {"plane": ["(0 0 1)", "(0 0 1)", null, "(0 1 0)", "(0 1 0)"], "change_in_formation_energy_meV": [1466, 725, 0, -1029, -2083], "the_same_at_the_conduction_band_meV": [1207, 598, 0, -1405, -2820], "mean_distance_from_Si_to_its_4_nearest_C_Å": [1.734, 1.743, 1.751, 1.758, 1.766], "mean_distance_from_C_to_its_3_nearest_C_Å": [1.356, 1.362, 1.368, 1.371, 1.375]}, "charge_0": {"plane": ["(0 0 1)", "(0 0 1)", null, "(0 1 0)", "(0 1 0)"], "change_in_formation_energy_meV": [1230, 609, 0, -1179, -2356], "mean_distance_from_Si_to_its_4_nearest_C_Å": [1.734, 1.742, 1.751, 1.76, 1.77], "mean_distance_from_C_to_its_3_nearest_C_Å": [1.358, 1.364, 1.37, 1.375, 1.381]}, "charge_-1": {"plane": ["(0 0 1)", "(0 0 1)", null, "(0 1 0)", "(0 1 0)"], "change_in_formation_energy_meV": [940, 468, 0, -1299, -2567], "mean_distance_from_Si_to_its_5_nearest_C_Å": [1.794, 1.804, 1.815, 1.825, 1.835], "mean_distance_from_C_to_its_3_nearest_C_Å": [1.373, 1.379, 1.386, 1.392, 1.397]}, "charge_-2": {"plane": ["(0 0 1)", "(0 0 1)", null, "(0 1 0)", "(0 1 0)"], "change_in_formation_energy_meV": [1829, 909, 0, -1329, -2626], "mean_distance_from_Si_to_its_5_nearest_C_Å": [1.845, 1.855, 1.866, 1.876, 1.886], "mean_distance_from_C_to_its_3_nearest_C_Å": [1.366, 1.373, 1.379, 1.385, 1.392]}, "(+1/0)_above_the_valence_band_eV": [0.685, 0.805, 0.922, 0.772, 0.649], "(0/-1)_above_the_valence_band_eV": [2.189, 2.337, 2.478, 2.357, 2.267], "(-1/-2)_above_the_valence_band_eV": [5.155, 4.707, 4.266, 4.237, 4.206], "notes": ["At -2%, (-1/-2) lies in the conduction band, so the charge -2 isn't stable in the gap there, though the supercell holds it."]}, "uniaxial_stress_along_[1 1 0]_unless_another_is_named": {"strain_%": [-1.0, 0.0, 1.0], "stress_GPa": [-12.67, 0.0, 11.93], "volume_change_per_unit_strain": 0.87, "band_gap_eV": [5.246, 5.327, 5.129], "rise_of_the_valence_top_beyond_its_mean_slope_meV": [52, 0, 63], "what_spin–orbit_coupling_would_add_to_that_rise_meV": [-4, 0, -4], "charge_+1": {"direction": ["[1 1 0]", null, "[0 1 1]"], "change_in_formation_energy_meV": [327, 0, -552], "the_same_at_the_conduction_band_meV": [246, 0, -750], "mean_distance_from_Si_to_its_4_nearest_C_Å": [1.747, 1.751, 1.757], "mean_distance_from_C_to_its_3_nearest_C_Å": [1.366, 1.368, 1.371]}, "charge_0": {"direction": ["[1 1 0]", null, "[0 1 1]"], "change_in_formation_energy_meV": [278, 0, -631], "mean_distance_from_Si_to_its_4_nearest_C_Å": [1.747, 1.751, 1.757], "mean_distance_from_C_to_its_3_nearest_C_Å": [1.368, 1.37, 1.373]}, "charge_-1": {"direction": ["[1 1 0]", null, "[0 1 1]"], "change_in_formation_energy_meV": [155, 0, -717], "mean_distance_from_Si_to_its_5_nearest_C_Å": [1.809, 1.815, 1.819], "mean_distance_from_C_to_its_3_nearest_C_Å": [1.383, 1.386, 1.389]}, "charge_-2": {"direction": ["[1 0 1]", null, "[1 0 -1]"], "change_in_formation_energy_meV": [198, 0, -897], "mean_distance_from_Si_to_its_5_nearest_C_Å": [1.859, 1.866, 1.869], "mean_distance_from_C_to_its_3_nearest_C_Å": [1.376, 1.379, 1.382]}, "(+1/0)_above_the_valence_band_eV": [0.872, 0.922, 0.842], "(0/-1)_above_the_valence_band_eV": [2.354, 2.478, 2.391], "(-1/-2)_above_the_valence_band_eV": [4.31, 4.266, 4.086]}}, "run_times": ["HSE06 relaxation and search for lower states of the perfect supercell, in the DFT code (256 atoms): 571 s on 8 vCPUs (AMD EPYC).", "HSE06 relaxation and search for lower states, in the DFT code, 4 runs (257 atoms): 23 to 27 s each on one H100.", "HSE06 relaxations and searches for lower states under strain of the perfect supercell, in the DFT code, 3 runs (256 atoms): 40 to 52 s each on one H200.", "HSE06 relaxations and searches for lower states under strain of the perfect supercell, in the DFT code, 4 runs (256 atoms): 32 to 60 s each on one H100.", "HSE06 relaxations and searches for lower states under strain, in the DFT code, 4 runs (257 atoms): 133 to 145 s each on one H100.", "r²SCAN relaxation and search for lower states of the perfect supercell, in the DFT code (256 atoms): 114 s on 8 vCPUs (AMD EPYC).", "r²SCAN relaxation, in the DFT code, 2 runs (257 atoms): 125 to 134 s each on 8 vCPUs (AMD EPYC 9755).", "DD-r²SCAN relaxation and search for lower states of the perfect supercell, in the DFT code (256 atoms): 37 s on one H200.", "DD-r²SCAN relaxation and search for lower states, in the DFT code, 4 runs (257 atoms): 29 to 34 s each on one H100.", "r²SCAN relaxation and search for lower states, in the DFT code, 4 runs (257 atoms): 144 to 469 s each on 8 vCPUs (AMD EPYC 9755, Intel Xeon)."]}